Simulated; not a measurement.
{"property": "how strain changes a point defect's energies", "host": "silicon", "formula": "Si", "defect": "Hf on a site of Si", "symbol": "Hf_Si", "method": "Plane-wave PAW DFT, in a supercell of 256 sites with one k-point away from Γ, Gaussian smearing of 0.01 eV and no symmetry, at 0 K and without vibrations, dispersion or spin–orbit coupling. Each charge starts from its own lowest site, structure and spin, which a search of many sites, rebonded shapes and random moves had found in r²SCAN and HSE06, without strain. Other low shapes or spins were tried again here, and any that came lower was taken. HSE06 relaxed the atoms to 0.005 eV/Å without strain, and to 0.01 at each strain of the series. DD-r²SCAN and r²SCAN each moved the atoms again, without strain. Each method has its own lattice and elastic constants, and its cutoff's middle is 390 eV in HSE06, 450 eV in DD-r²SCAN and 450 eV in r²SCAN. DD-r²SCAN is a dielectric-dependent global hybrid on r²SCAN, whose 8.5% of exact exchange is the inverse of r²SCAN's optical permittivity. G₀W₀ gives only the slope of the host's gap, on r²SCAN's orbitals and lattice and among 6×6×6 k-points, and warned that its gap or screening isn't converged. Each relaxed cell was searched for lower electronic states. A strained one starts from the unstrained structure and magnetic order, so another form may come lower under strain. Dipoles come from the stress less the perfect supercell's, averaged over the defect's own symmetry.", "known_error": "Against measurements, and as a share of their mean size, HSE06 missed the volumes of 12 dopants in Si, Ge, GaAs and diamond by 20% on average, the pressure shifts of 16 levels in Si, Ge, GaAs and InP by 19%, and the traceless dipoles of 6 defects in Si and diamond by 26%, with every clear sign right. Most of those levels' shifts are largely the band's own. No other host was checked, and so no oxide or nitride.", "definitions": "Strain and stress are positive in tension. The conventional cell's a lies along x and its b in the plane of x and y, and tensors are listed as xx, yy, zz, yz, xz and xy. The elastic dipole is minus the formation energy's slope in the strain, with the atoms' chemical potentials fixed. The relaxation volume is that energy's slope in the pressure, where 1 Å³ is 6.24 meV/GPa. It's the crystal's change of volume at a fixed number of sites. An atom's listed neighbours are only its nearest, and may leave out bonds that are over about a tenth longer. Under biaxial strain the crystal is a film on the named plane with a free face, and under uniaxial stress a bar along the named direction with free sides, both by linear elasticity.", "notes": [], "host_crystal": {"space_group": "Fd-3m", "a_b_c_Å": {"HSE06": [5.439, 5.439, 5.439], "DD-r²SCAN": [5.438, 5.438, 5.438], "r²SCAN": [5.444, 5.444, 5.444]}, "volume_per_atom_Å3": {"HSE06": 20.11, "DD-r²SCAN": 20.1, "r²SCAN": 20.17}, "bulk_modulus_GPa": {"HSE06": 98, "DD-r²SCAN": 99, "r²SCAN": 97}, "elastic_constants_in_HSE06_GPa": {"C11": 169, "C12": 63, "C44": 81}, "band_gap_eV": {"HSE06": 1.14, "DD-r²SCAN": 1.13, "r²SCAN": 0.77}, "gap_under_pressure_meV_per_GPa": {"HSE06": -17.8, "DD-r²SCAN": -17.0, "r²SCAN": -17.7, "G₀W₀": -15.4}}, "states": [{"charge": 0, "net_spin_μB": 0, "structure_in_HSE06": {"point_group_within_0.04_Å": "-43m", "in_words": "One Hf has 4 Si at 2.59 Å, and lies on a site of Si, which in the perfect crystal has 4 neighbours at a mean 2.35 Å.", "nearest_atoms_Å": ["Hf 0.00 0.00 0.00", "Si 1.50 1.49 1.50", "Si 1.50 -1.50 -1.50", "Si -1.50 1.49 -1.50", "Si -1.50 -1.50 1.50"]}, "Bader_charges_and_volumes_in_HSE06": "Hf +1.58 e and 18.3 Å³", "elastic_dipole_eV": {"HSE06": [9.3, 9.3, 9.3, 0.0, 0.0, 0.0], "DD-r²SCAN": [9.2, 9.2, 9.2, 0.0, 0.0, 0.0], "r²SCAN": [8.9, 8.9, 8.9, 0.0, 0.0, 0.0]}, "relaxation_volume_Å3": {"HSE06": 15.3, "DD-r²SCAN": 14.9, "r²SCAN": 14.7}, "slopes_of_the_formation_energy": {"meV_per_%_of_biaxial_strain": {"(0 0 1)": {"HSE06": -117, "DD-r²SCAN": -116, "r²SCAN": -112}}, "meV_per_%_of_strain_under_uniaxial_stress": {"[1 1 0]": {"HSE06": -55, "DD-r²SCAN": -54, "r²SCAN": -53}}}}], "agreement_of_the_methods": "Each of the defect's volumes and slopes has 3 methods. Of the 3 that aren't close to zero, they agree on every sign, and their range is a median 4% of the largest size.", "series_in_HSE06": {"hydrostatic_pressure": {"volume_change_%": [-1.5, 0.0, 1.5], "pressure_GPa": [1.52, 0.0, -1.42], "band_gap_eV": [1.109, 1.136, 1.162], "charge_0": {"change_in_formation_energy_meV": [141, 0, -139], "mean_distance_from_Hf_to_its_4_nearest_Si_Å": [2.582, 2.592, 2.601]}}, "biaxial_strain_on_(0 0 1)": {"strain_%": [-2.0, -1.0, 0.0, 1.0, 2.0], "stress_GPa": [-3.92, -1.9, 0.0, 1.8, 3.49], "volume_change_per_unit_strain": 1.26, "band_gap_eV": [0.89, 1.015, 1.136, 0.965, 0.799], "charge_0": {"change_in_formation_energy_meV": [202, 110, 0, -123, -257], "mean_distance_from_Hf_to_its_4_nearest_Si_Å": [2.576, 2.584, 2.592, 2.6, 2.608]}}, "uniaxial_stress_along_[1 1 0]": {"strain_%": [-1.0, 0.0, 1.0], "stress_GPa": [-1.76, 0.0, 1.7], "volume_change_per_unit_strain": 0.59, "band_gap_eV": [1.027, 1.136, 1.048], "charge_0": {"change_in_formation_energy_meV": [48, 0, -61], "mean_distance_from_Hf_to_its_4_nearest_Si_Å": [2.588, 2.592, 2.595]}}}, "run_times": ["r²SCAN relaxation and search for lower states of the perfect supercell, in the DFT code (256 atoms): 158 s on 16 vCPUs (AMD EPYC).", "r²SCAN relaxation, in the DFT code, 2 runs (256 atoms): 125 to 294 s each on 8 vCPUs (AMD EPYC).", "HSE06 relaxation and search for lower states of the perfect supercell, in the DFT code (256 atoms): 30 s on one H200.", "HSE06 relaxation and search for lower states, in the DFT code (256 atoms): 45 s on one H200.", "HSE06 relaxations and searches for lower states under strain of the perfect supercell, in the DFT code, 2 runs (256 atoms): 59 to 105 s each on one H100.", "HSE06 relaxations and searches for lower states under strain of the perfect supercell, in the DFT code (256 atoms): 61 s on one H200.", "HSE06 relaxations and searches for lower states under strain, in the DFT code (256 atoms): 313 s on one H100.", "DD-r²SCAN relaxation and search for lower states of the perfect supercell, in the DFT code (256 atoms): 47 s on one H200.", "DD-r²SCAN relaxation and search for lower states, in the DFT code (256 atoms): 61 s on one H200.", "r²SCAN relaxation and search for lower states, in the DFT code (256 atoms): 382 s on 16 vCPUs (AMD EPYC)."]}